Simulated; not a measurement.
{"stack": "amorphous Al₂O₃ on amorphous SiO₂", "model": "The clean cell has 235 atoms and is 11.0 × 11.0 Å in the plane. It repeats 11 Å of amorphous Al₂O₃ and 13 Å of amorphous SiO₂, with no vacuum. The periodic stack has 11 Å of amorphous Al₂O₃ and 13 Å of amorphous SiO₂, with two abrupt interfaces and no hydrogen. Both glasses were melted and quenched together, with walls to keep their cations from mixing, on the learned potential NEP89, and then annealed on the learned potential PET-MAD, while a restraint kept the layers from polarising along the normal. This one was chosen from 8 that r²SCAN relaxed, by their energies, gaps, built-in fields and odd coordinations. r²SCAN aged it by keeping whichever of 140 local disturbances lowered it, and relaxed its atoms and its period at a fixed area. It is one model of many possible local structures.", "method": "Plane-wave PAW DFT, with waves that fade out about a cutoff of 510 eV and end at 561, the one k-point (¼, ¼, ¼) and 0.01 eV of Gaussian smearing. The meta-GGA r²SCAN and the screened hybrid HSE06 each relaxed all the atoms, at a fixed lattice. A layer's band edges are calculated apart, in the same functional on a k-mesh, and lined up by the potential at its inner atoms. They are the bulk material's, and lack a thin layer's confinement, though a monolayer's are those of the lone sheet. A crystal's have r²SCAN's shift from spin–orbit coupling, which nothing else has, and a glass's lie in the tails of its bands. The edges of amorphous Al₂O₃ are the mean highest filled and lowest empty levels of 6 bulk cells of about 110 atoms. They lie in its bands' tails, lack spin–orbit coupling, and in HSE06 scatter by 0.16 and 0.10 eV. Learned potentials quenched those cells, which were picked from more for a low energy and a wide gap, and DFT relaxed them. The edges of amorphous SiO₂ are the mean highest filled and lowest empty levels of 6 bulk cells of about 110 atoms, less any on an atom that lacks a bond. They lie in its bands' tails, lack spin–orbit coupling, and in HSE06 scatter by 0.03 and 0.02 eV. Learned potentials quenched those cells, which were picked from more for a low energy and a wide gap, and DFT relaxed them.", "known_errors": "Against 36 measured valence offsets at insulators, HSE06 was 0.73 eV off on average (36% of their size), mostly too low. That missed our marks, but beat predicting no change between like cases. Against 21 measured barriers for electrons, counted from either edge of the channel, HSE06 was 0.62 eV off on average (19% of their size). That missed our marks, but beat predicting no change between like cases. Laboratories differ by over 1 eV on several of these pairs, and many samples have an interlayer that these stacks lack. So small an interface with a glass has a dipole of its own: over the unstrained models of SiO₂ on Si(001), HSE06's barrier for holes runs from 3.4 to 4.1 eV, a range of 18%.", "band_offsets": [{"at": "interface 1, amorphous Al₂O₃ under amorphous SiO₂", "from": "amorphous Al₂O₃", "into": "amorphous SiO₂", "barrier for holes, eV": {"HSE06": 0.52, "HISS": 0.51, "TASK": 0.52, "r²SCAN": 0.52}, "barrier for electrons, eV": {"HSE06": 1.51, "HISS": 1.52, "TASK": 1.85, "r²SCAN": 1.47}}, {"at": "interface 2, amorphous Al₂O₃ over amorphous SiO₂", "from": "amorphous Al₂O₃", "into": "amorphous SiO₂", "barrier for holes, eV": {"HSE06": 0.48, "HISS": 0.54, "TASK": 0.61, "r²SCAN": 0.47}, "barrier for electrons, eV": {"HSE06": 1.55, "HISS": 1.49, "TASK": 1.77, "r²SCAN": 1.52}}], "layers": [{"material": "amorphous Al₂O₃", "heights_angstrom": [0.0, 11.4], "bulk_gap_eV": {"HSE06": 5.44, "HISS": 6.51, "TASK": 6.12, "r²SCAN": 4.37}, "HSE06's slope of an electron's energy along z, eV/nm, by a fit that is drawn towards zero where the sites scatter": 0.02}, {"material": "amorphous SiO₂", "heights_angstrom": [11.4, 24.3], "bulk_gap_eV": {"HSE06": 7.47, "HISS": 8.54, "TASK": 8.5, "r²SCAN": 6.36}, "HSE06's slope of an electron's energy along z, eV/nm, by a fit that is drawn towards zero where the sites scatter": 0.02}], "this_cell's_own_gap_at_its_k_point_eV": {"HSE06": 6.05, "HISS": 7.09, "TASK": 6.7, "r²SCAN": 4.94}, "structure_in_HSE06": {"lattice_angstrom": [[11.0, 0.0, 0.0], [0.0, 11.0, 0.0], [0.0, 0.0, 24.345]], "symbols": ["Al", "Al", "Al", "Al", "Al", "Al", "Al", "Al", "Al", "Al", "Al", "Al", "Al", "Al", "Al", "Al", "Al", "Al", "Al", "Al", "Al", "Al", "Al", "Al", "Al", "Al", "Al", "Al", "Al", "Al", "Al", "Al", "Al", "Al", "Al", "Al", "Al", "Al", "Al", "Al", "Al", "Al", "Al", "Al", "Al", "Al", "Al", "Al", "Al", "Al", "Al", "Al", "O", "O", "O", "O", "O", "O", "O", "O", "O", "O", "O", "O", "O", "O", "O", "O", "O", "O", "O", "O", "O", "O", "O", "O", "O", "O", "O", "O", "O", "O", "O", "O", "O", "O", "O", "O", "O", "O", "O", "O", "O", "O", "O", "O", "O", "O", "O", "O", "O", "O", "O", "O", "O", "O", "O", "O", "O", "O", "O", "O", "O", "O", "O", "O", "O", "O", "O", "O", "O", "O", "O", "O", "O", "O", "O", "O", "O", "O", "Si", "Si", "Si", "Si", "Si", "Si", "Si", "Si", "Si", "Si", "Si", "Si", "Si", "Si", "Si", "Si", "Si", "Si", "Si", "Si", "Si", "Si", "Si", "Si", "Si", "Si", "Si", "Si", "Si", "Si", "Si", "Si", "Si", "Si", "Si", "O", "O", "O", "O", "O", "O", "O", "O", "O", "O", "O", "O", "O", "O", "O", "O", "O", "O", "O", "O", "O", "O", "O", "O", "O", "O", "O", "O", "O", "O", "O", "O", "O", "O", "O", "O", "O", "O", "O", "O", "O", "O", "O", "O", "O", "O", "O", "O", "O", "O", "O", "O", "O", "O", "O", "O", "O", "O", "O", "O", "O", "O", "O", "O", "O", "O", "O", "O", "O", "O"], "positions_angstrom": [[10.51, 2.81, 0.86], [8.98, 4.05, 9.34], [0.85, 0.22, 0.77], [5.86, 6.97, 11.22], [3.82, 10.03, 1.61], [6.66, 0.64, 10.52], [3.15, 2.34, 4.99], [3.72, 5.33, 10.12], [4.34, 4.55, 7.27], [1.59, 0.15, 6.59], [0.68, 6.87, 10.24], [5.99, 4.83, 0.6], [7.74, 7.0, 9.41], [1.25, 9.19, 2.88], [9.41, 2.38, 5.41], [3.03, 5.75, 4.79], [9.84, 7.76, 1.24], [9.13, 5.19, 5.35], [10.98, 3.93, 7.03], [9.69, 10.43, 6.44], [7.12, 4.11, 3.01], [1.52, 3.95, 11.27], [5.7, 9.61, 9.0], [5.36, 1.0, 0.13], [10.19, 7.99, 4.34], [6.5, 0.03, 6.23], [2.38, 6.32, 1.95], [5.92, 0.86, 3.26], [10.31, 5.14, 3.0], [9.81, 6.91, 7.62], [2.43, 9.38, 9.02], [1.84, 5.94, 7.85], [4.73, 8.52, 6.89], [7.11, 3.17, 7.16], [4.17, 2.94, 2.19], [7.89, 8.21, 5.81], [2.37, 8.42, 0.05], [8.93, 9.71, 9.22], [4.02, 10.82, 11.11], [8.5, 1.26, 2.58], [1.51, 3.68, 3.2], [3.86, 10.29, 4.69], [7.41, 9.09, 2.84], [1.87, 8.33, 5.98], [6.22, 5.94, 5.76], [0.31, 0.87, 3.93], [2.51, 2.81, 8.25], [2.5, 2.91, 0.15], [10.51, 1.31, 8.33], [1.57, 1.24, 10.81], [5.43, 6.77, 2.93], [5.83, 3.65, 9.84], [0.15, 1.74, 14.84], [9.76, 4.16, 10.89], [9.73, 3.19, 13.4], [1.69, 9.51, 7.35], [10.32, 7.25, 11.18], [4.0, 8.75, 8.52], [2.76, 4.07, 4.44], [0.46, 6.96, 8.46], [9.81, 5.45, 16.44], [7.36, 3.3, 8.96], [3.36, 6.2, 21.94], [1.9, 8.21, 10.3], [10.18, 0.62, 12.7], [0.69, 6.41, 14.76], [2.63, 3.69, 1.78], [7.99, 6.23, 23.9], [-0.02, 6.83, 21.4], [10.11, 10.48, 8.18], [6.1, 4.59, 7.02], [8.0, 6.39, 6.01], [6.1, 7.73, 6.17], [9.45, 1.52, 1.2], [5.6, 10.0, 7.26], [8.67, 0.21, 22.73], [3.32, 4.15, 11.68], [7.8, 6.73, 17.55], [5.13, 0.2, 1.74], [8.58, 8.24, 13.15], [7.97, 10.04, 6.11], [3.68, 6.43, 3.19], [0.76, 1.71, 19.19], [10.47, 7.37, 24.06], [2.0, 7.37, 12.76], [5.92, 2.41, 11.11], [3.06, 9.88, 3.18], [6.53, 2.29, 19.21], [5.8, 8.46, 2.97], [1.04, 1.95, 0.38], [2.49, 4.07, 23.26], [10.86, 3.33, 5.41], [0.61, 10.86, 2.52], [5.05, 0.11, 9.72], [0.24, 10.89, 5.46], [8.76, 8.12, 8.51], [10.52, 8.52, 2.61], [7.31, 10.39, 9.33], [2.36, 10.29, 0.61], [4.17, 8.72, 0.36], [1.51, 8.35, 22.93], [6.88, 1.73, 24.16], [3.07, 5.31, 14.04], [6.85, 1.69, 13.51], [8.15, 1.19, 17.58], [8.37, 3.65, 6.06], [2.13, 0.21, 14.45], [1.83, 1.34, 16.8], [5.4, 7.29, 17.26], [8.29, 1.22, 10.91], [9.55, 6.03, 1.65], [10.12, 3.11, 8.37], [4.41, 5.71, 5.83], [6.06, 6.55, 1.19], [7.08, 2.27, 3.1], [4.25, 3.62, 8.98], [9.06, 2.43, 19.82], [1.76, 5.45, 10.16], [7.28, 10.77, 19.52], [7.63, 4.35, 1.15], [0.91, 4.95, 12.59], [3.07, 0.97, 12.07], [1.19, 5.53, 2.95], [9.26, 5.75, 13.04], [3.54, 5.87, 8.33], [8.58, 2.81, 22.42], [1.7, 3.76, 17.68], [9.52, 9.87, 10.83], [1.93, 2.72, 9.94], [4.84, 0.41, 20.2], [7.08, 8.41, 13.79], [9.65, 0.41, 11.19], [6.09, 0.24, 13.5], [2.21, 9.0, 18.99], [7.12, 7.42, 0.27], [10.78, 2.0, 13.3], [3.33, 0.79, 19.9], [8.85, 5.52, 17.74], [3.66, 7.52, 21.07], [1.06, 0.64, 15.59], [0.81, 1.4, 20.8], [7.72, 1.5, 22.8], [1.87, 2.23, 18.11], [0.0, 7.87, 22.62], [1.86, 5.25, 18.26], [6.86, 7.84, 16.84], [10.99, 6.53, 16.19], [3.7, 4.02, 13.27], [2.93, 7.97, 11.61], [1.64, 5.98, 13.56], [10.66, 5.74, 20.28], [4.22, 7.11, 18.31], [5.04, 9.15, 23.36], [10.11, 10.51, 22.54], [3.42, 5.37, 23.32], [9.17, 4.29, 12.38], [6.34, 0.95, 20.12], [7.96, 10.59, 18.05], [9.58, 3.13, 21.2], [8.02, 2.52, 18.56], [3.24, 1.1, 13.7], [9.05, 7.07, 12.14], [8.88, 5.15, 0.42], [6.43, 2.96, 12.6], [10.7, 9.35, 17.25], [7.59, 3.98, 12.24], [0.97, 8.55, 4.52], [4.3, 8.62, 22.06], [2.99, 0.53, 5.6], [6.89, 10.01, 14.11], [6.01, 7.76, 12.78], [6.36, 5.61, 3.93], [0.25, 10.39, 16.14], [0.72, 9.0, 18.43], [9.83, 8.34, 6.19], [6.64, 1.33, 21.63], [10.29, 5.48, 6.73], [5.62, 5.29, 10.39], [1.54, 4.23, 7.68], [9.59, 1.35, 3.98], [8.08, 8.3, 1.26], [2.34, 8.12, 20.35], [4.41, 1.99, 3.64], [9.74, 6.06, 18.99], [10.91, 3.54, 2.41], [7.49, 10.84, 2.79], [3.3, 2.01, 18.84], [9.5, 1.24, 6.74], [6.56, 1.67, 6.61], [10.83, 10.52, 23.96], [8.39, 8.39, 4.1], [5.54, 10.84, 4.68], [9.72, 4.7, 21.06], [8.71, 5.7, 8.75], [4.65, 0.5, 14.19], [3.69, 9.31, 11.87], [2.87, 6.34, 0.22], [2.63, 10.51, 19.24], [1.65, 2.0, 3.91], [1.26, 1.46, 7.7], [3.21, 8.32, 17.93], [4.95, 4.92, 23.61], [5.31, 3.86, 13.33], [9.98, 4.16, 24.24], [3.52, 2.96, 6.69], [5.8, 10.92, 11.94], [4.0, 6.86, 11.12], [10.83, 1.03, 10.17], [9.93, 8.98, 22.12], [1.15, 6.29, 17.28], [7.09, 9.41, 17.29], [3.56, 8.8, 5.62], [2.42, 10.86, 9.97], [10.97, 0.12, 21.29], [10.36, 8.0, 16.42], [9.45, 9.98, 18.03], [8.75, 4.38, 3.69], [6.22, 7.92, 9.62], [0.94, 2.36, 12.18], [2.39, 1.22, 21.17], [1.86, 8.0, 1.7], [7.02, 7.72, 15.25], [2.0, 6.59, 6.13], [7.78, 6.74, 11.14], [0.08, 2.62, 21.55], [3.11, 2.69, 14.0], [4.08, 2.16, 0.51], [5.11, 10.72, 23.37], [6.46, 8.37, 23.53], [10.16, 6.26, 4.33], [4.71, 7.26, 19.86], [3.42, 5.69, 18.29], [1.11, 5.25, 19.71], [5.43, 4.11, 2.09], [8.2, 4.02, 17.93]]}, "run_times": ["r²SCAN relaxation (235 atoms): 40 s on 16 vCPUs (AMD EPYC).", "r²SCAN single point with a search for lower states in the DFT code (235 atoms): 67 s on 16 vCPUs (AMD EPYC).", "HSE06 relaxation (235 atoms): 16 s on one H200.", "HSE06 single point with a search for lower states in the DFT code (235 atoms): 25 s on one H200.", "HISS single point with a search for lower states in the DFT code (235 atoms): 36 s on one H200.", "TASK single point with a search for lower states in the DFT code (235 atoms): 71 s on 16 vCPUs (AMD EPYC)."]}